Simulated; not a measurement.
{"reaction": "Mo(CH3)3Cl2 + Al(CH3)3 → Mo(CH3)4Cl + Al(CH3)2Cl", "what": "Exchange of ligands in the gas: Cl on Mo changes places with CH3 on the Al of Al(CH3)3.", "about": "One reaction of two uncharged molecules in the gas. The first is a precursor for atomic layer or chemical vapour deposition, a fragment of one or the product of its earlier exchanges, and the other a co-reactant, etchant, by-product or radical that it may meet. Such reactions run where doses overlap, and are only analogues of those on a surface. The reaction was listed by rule, so the same pair may react faster in another way, and its molecules may never have been made. Each is taken as a monomer, though some, such as BH3 and many of Al's, dimerise. Formulas show which atoms are joined, and no multiple bonds.", "method": {"program": "PySCF 2.15.1, in Gaussian basis sets with density fitting. Elements beyond Kr have scalar-relativistic core potentials, and lighter ones no relativity.", "search": "The learned potential OrbMol-v2 searched each molecule's shapes, conformers and spins. It sought the path from random guesses with the bonds half made, and by drawing the free molecules together, and followed each saddle down on both sides. Isomers of one complex are taken to interconvert freely.", "structures": "The lowest few forms of each molecule and the lowest path's saddles were relaxed in ωB97X-D3(BJ), in def2-TZVP with def2-SVP on C and H. So were that path's intermediates, and the reactants' complex and the deepest one where the potential binds them by over 34 kJ/mol, in one whole spin. That functional also gave the harmonic vibrations (by finite differences), the dipoles, the Mayer bond orders and the Hirshfeld charges, whose free atoms are spherical, spin-restricted Hartree–Fock ones.", "energies": "Single points on those structures in def2-TZVPD, with no counterpoise correction. ωB97M-V is the main method, and each molecule has the spin that is lowest in it. Open shells are unrestricted, and so is a singlet saddle, pair's complex or molecule with a partly filled d shell, where ωB97X-D3(BJ) finds that lower. Those states were tested for stability only in that functional, from which the others start. The d⁰ molecules of Cr, Ru and Os were tested too, unless a doubt says otherwise, but are taken as open shells only where all four functionals prefer that by 8 kJ/mol or more, since exact exchange favours it. Other singlet molecules are restricted and untested. r²SCAN has no exact exchange, and usually puts barriers too low. Spin–orbit coupling is left out, but for the levels of free O, OH and halogen atoms, which are from separate first-order PBE0 runs in our DFT code.", "CCSD(T)": "On restricted Hartree–Fock orbitals with a frozen core, in def2-TZVPP, plus MP2's change on going to def2-QZVPP. It isn't extrapolated to a complete basis. Transition metals' outer s and p shells, and the d shells of Ga to Br and In to I, are correlated in these valence bases with no counterpoise correction, which overbinds their saddles and complexes (by up to 26 kJ/mol, or 39%, in a few tests in MP2).", "thermal_terms": "Ideal gases at 1 bar, of rigid rotors with unscaled harmonic vibrations, each in one conformer. The entropy of modes under about 100 cm⁻¹ is damped by Grimme's formula. All the methods share these terms.", "rates": "Transition-state theory from the free reactants over each saddle, with Eckart's tunnelling. That is in series with their meeting, as hard spheres 5 Å across, and with the products' parting, by detailed balance with such a meeting (or for a single product, with its falling apart at kT/h). They're forward rates, in the limit of high pressure, with any complex in a steady state. An error of 10 kJ/mol changes one eightfold at 300 °C. The shared entropies' error can be tenfold too, and isn't in the spread."}, "known_errors": ["Against measurements on small molecules, ωB97M-V missed three of our five marks. Its reaction enthalpies are off by 7 kJ/mol on average (8%) in 27 cases with no transition metal, which passed, and by 20 (24%) in 14 with one, which missed. Its 16 rates of abstraction are off threefold on average, which passed. Its 12 other rates are off twentyfold, and their changes between like cases by 106%, which missed. The worst are its only two of transition metals: Ti(NMe2)4 with NH3 is ten million times too slow, for no known reason, and Fe(CO)4 with H2, which changes spin, 20,000 times too fast. Its 20 activation energies are off by 7 kJ/mol (42%), which missed. In that order CCSD(T), which lacks that Ti case, is off by 6%, 16%, elevenfold, eightfold and 21%. Four more cases have no calculated rate. Nearly all the rates are of silanes and germanes, and none is of Mo, W, Ru, Rh or Ir, nor of an exchange between centres, a silylation, an addition to an oxo or a transfer of O.", "In 47 random cases with a rate, most of them small, a separate search from other random starts gave one over ten times higher in 1 (2%), by 300,000 times, and over ten times lower in 2.", "DFT refines only the potential's lowest saddle for a stage, unless that fails. "], "molecules": {"Mo(CH3)3Cl2": {"spin": "doublet", "reacting_bonds": ["Mo–Cl 2.30 Å, order 1.14"], "charges_e": ["Mo +0.69"], "dipole_D": 0.45, "symmetry_number": 6}, "Al(CH3)3": {"spin": "singlet", "reacting_bonds": ["Al–C 1.96 Å, order 1.05"], "dipole_D": 0.01, "symmetry_number": 6}, "Mo(CH3)4Cl": {"spin": "doublet", "reacting_bonds": ["Mo–C 2.11 Å, order 1.08"], "charges_e": ["Mo +0.67"], "dipole_D": 1.08, "symmetry_number": 4}, "Al(CH3)2Cl": {"spin": "singlet", "reacting_bonds": ["Al–Cl 2.11 Å, order 1.14"], "charges_e": ["Al +0.58"], "dipole_D": 2.18, "symmetry_number": 2}}, "reaction_enthalpy_at_298_K_kJ_mol": {"ωB97M-V": -28.4, "PW6B95-D3(BJ)": -23.9, "PBE0-D3(BJ)": -26.5, "r²SCAN-D4": -25.0, "CCSD(T)": -35.7, "range": "11.8 kJ/mol, 42% of their mean size", "signs": "agree"}, "of_which_zero_point_kJ_mol": 6.2, "reaction_entropy_at_298_K_J_mol_K": -3.9, "ωB97M-V_reaction_free_energy_at_1_bar_kJ_mol": {"100 °C": -27.9, "200 °C": -29.0, "300 °C": -30.2, "400 °C": -31.7}, "paths": [{"whole_spin": "doublet", "tries": 128, "path": "The lowest found. A lower one may exist.", "stages": [{"saddle_between": "the reactants' complex and the products' complex, by descents in DFT", "imaginary_mode_cm-1": "79i", "enthalpy_over_the_free_reactants_at_298_K_kJ_mol": {"ωB97M-V": -13.0, "PW6B95-D3(BJ)": -19.4, "PBE0-D3(BJ)": -12.8, "r²SCAN-D4": -11.3, "range": "8.1 kJ/mol, 57% of their mean size", "signs": "agree"}, "of_which_zero_point_kJ_mol": 8.6, "entropy_at_298_K_J_mol_K": -191.4, "parting": ["Mo–Cl 2.40 Å, order 0.79", "Al–C 1.99 Å, order 0.95"], "forming": ["Mo–C 3.16 Å, order 0.12", "Al–Cl 2.42 Å, order 0.39"], "charge_on_the_first_reactants_atoms_e": 0.24, "spin_on_them": 0.99, "structure_Å": "Mo 0.00 0.00 0.00; C 0.17 1.71 -1.20; H 1.01 2.20 -0.67; H 0.47 1.56 -2.24; H -0.72 2.36 -1.16; C -1.87 -0.05 -0.98; H -2.45 0.47 -0.19; H -2.25 -1.07 -1.11; H -1.95 0.51 -1.92; C 1.99 -0.44 -0.46; H 2.48 -0.19 0.50; H 2.42 0.17 -1.27; H 2.15 -1.51 -0.67; Cl -0.10 0.91 2.01; Cl -0.46 -2.30 0.50; Al -0.13 -3.18 -1.73; C 0.15 -1.50 -2.78; H -0.71 -1.34 -3.45; H 0.33 -0.52 -2.31; H 1.05 -1.66 -3.40; C -1.87 -4.05 -2.02; H -1.92 -4.51 -3.02; H -2.05 -4.85 -1.28; H -2.72 -3.35 -1.95; C 1.46 -4.29 -1.45; H 1.75 -4.79 -2.40; H 1.27 -5.09 -0.72; H 2.35 -3.74 -1.11"}], "lowest_complexes_found": [{"what": "the products' complex", "enthalpy_over_the_free_reactants_at_298_K_kJ_mol": {"ωB97M-V": -102.1, "PW6B95-D3(BJ)": -97.8, "PBE0-D3(BJ)": -94.5, "r²SCAN-D4": -85.8, "range": "16.3 kJ/mol, 17% of their mean size", "signs": "agree"}, "entropy_at_298_K_J_mol_K": -191.2, "parting": ["Mo–Cl 2.55 Å, order 0.57", "Al–C 3.81 Å, order 0.00"], "forming": ["Mo–C 2.10 Å, order 1.13", "Al–Cl 2.27 Å, order 0.63"], "other_bonds_between_the_two": ["Cl–Al 2.27 Å, order 0.63"], "charge_on_the_first_reactants_atoms_e": 0.09, "spin_on_them": 0.98}, {"what": "the reactants' complex", "enthalpy_over_the_free_reactants_at_298_K_kJ_mol": {"ωB97M-V": -43.4, "PW6B95-D3(BJ)": -46.8, "PBE0-D3(BJ)": -44.8, "r²SCAN-D4": -43.4, "range": "3.4 kJ/mol, 8% of their mean size", "signs": "agree"}, "entropy_at_298_K_J_mol_K": -156.7, "parting": ["Mo–Cl 2.36 Å, order 0.90", "Al–C 1.97 Å, order 1.03"], "forming": ["Mo–C 3.83 Å, order 0.00", "Al–Cl 2.51 Å, order 0.33"], "charge_on_the_first_reactants_atoms_e": 0.26, "spin_on_them": 0.99}]}], "rates": {"°C": [100, 200, 300, 400], "log10_rate_constant_cm3_per_molecule_and_s": {"ωB97M-V": [-14.5, -14.6, -14.6, -14.6], "PW6B95-D3(BJ)": [-13.6, -13.9, -14.0, -14.1], "PBE0-D3(BJ)": [-14.5, -14.6, -14.6, -14.6], "r²SCAN-D4": [-14.7, -14.8, -14.7, -14.7], "range": [1.1, 0.9, 0.7, 0.6]}, "ωB97M-V_log10_chance_per_collision": [-5.0, -5.1, -5.2, -5.2], "ωB97M-V_limited_at_300_°C_by": "a saddle", "ωB97M-V_tunnelling_factor_at_the_highest_saddle": [1.0, 1.0, 1.0, 1.0]}, "doubts": ["Some of these results are doubtful; see the notes after them."], "notes_on_the_results": {"doubts": ["DFT didn't confirm the potential's lowest saddle for a stage of the doublet path, so the one given is from its next, which was up to 39 kJ/mol higher.", "Its highest saddle lies below the free reactants in electronic energy, where transition-state theory overstates the rate. No barrier was sought on the way into the complex before it."]}, "run_times": ["search over shapes, conformers and spins, with the learned potential OrbMol-v2, 4 runs (10 to 18 atoms): 26 to 40 s each on 4 vCPUs (AMD EPYC, Intel Xeon).", "ωB97X-D3(BJ) relaxations and vibrations, and single points in four functionals, in PySCF, 2 runs (15 to 18 atoms): 1,415 to 2,016 s each on 8 vCPUs (AMD EPYC).", "ωB97X-D3(BJ) relaxations and vibrations, and single points in four functionals, in PySCF, 2 runs (10 to 13 atoms): 141 to 320 s each on 4 vCPUs (AMD EPYC).", "search for a reaction's path, with the learned potential OrbMol-v2, 2 runs (28 atoms): 1,064 to 1,239 s each on 16 vCPUs (AMD EPYC).", "ωB97X-D3(BJ) saddle search and vibrations, and single points in four functionals, in PySCF (28 atoms): 23,912 s on 16 vCPUs (AMD EPYC).", "ωB97X-D3(BJ) relaxation of a complex, its vibrations, and single points in four functionals, in PySCF, 2 runs (28 atoms): 5,450 to 6,103 s each on 16 vCPUs (AMD EPYC).", "CCSD(T) in a triple-zeta basis, and MP2 in that and a quadruple-zeta one, in PySCF, 2 runs (15 to 18 atoms): 10,298 to 18,679 s each on 32 vCPUs (AMD EPYC).", "CCSD(T) in a triple-zeta basis, and MP2 in that and a quadruple-zeta one, in PySCF, 2 runs (10 to 13 atoms): 167 to 398 s each on 8 vCPUs (AMD EPYC)."]}